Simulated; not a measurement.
{"property": "how strain changes a point defect's energies", "host": "wurtzite AlN", "formula": "AlN", "defect": "C on a site of N paired with Ti on a site of Al", "symbol": "C_N–Ti_Al", "method": "Plane-wave PAW DFT, in a supercell of 300 sites with one k-point at Γ, Gaussian smearing of 0.01 eV and no symmetry, at 0 K and without vibrations, dispersion or spin–orbit coupling. Each charge starts from its own lowest site, structure and spin, which a search of many sites, rebonded shapes and random moves had found in r²SCAN and HSE06, without strain and with an older build. HSE06 relaxed the atoms to 0.005 eV/Å without strain, and to 0.01 at each strain of the series. DD-r²SCAN and r²SCAN each moved the atoms again, without strain. Each method has its own lattice and elastic constants, and its cutoff's middle is 510 eV in HSE06, 570 eV in DD-r²SCAN and 570 eV in r²SCAN. DD-r²SCAN is a dielectric-dependent global hybrid on r²SCAN, whose 23.6% of exact exchange is the inverse of r²SCAN's optical permittivity. G₀W₀ gives only the slope of the host's gap, on r²SCAN's orbitals and lattice and among 6×6×2 k-points, and warned that its gap or screening isn't converged. Each relaxed cell was searched for lower electronic states, with an open shell's net spin held. A strained one starts from the unstrained structure and magnetic order, so another form may come lower under strain. Dipoles come from the stress less the perfect supercell's, averaged over the defect's own symmetry. Charged formation energies have Kumagai and Oba's correction, with r²SCAN's static permittivity and its slope in the strain. Their dipoles take the band edge's own slope, in place of the program's estimated offset.", "known_error": "Against measurements, and as a share of their mean size, HSE06 missed the volumes of 12 dopants in Si, Ge, GaAs and diamond by 20% on average, the pressure shifts of 16 levels in Si, Ge, GaAs and InP by 19%, and the traceless dipoles of 6 defects in Si and diamond by 26%, with every clear sign right. Most of those levels' shifts are largely the band's own. No other host was checked, and so no oxide or nitride.", "definitions": "Strain and stress are positive in tension. The conventional cell's a lies along x and its b in the plane of x and y, and tensors are listed as xx, yy, zz, yz, xz and xy. The elastic dipole is minus the formation energy's slope in the strain, with the atoms' chemical potentials fixed. The relaxation volume is that energy's slope in the pressure, where 1 Å³ is 6.24 meV/GPa. It's the crystal's change of volume at a fixed number of sites. An atom's listed neighbours are only its nearest, and may leave out bonds that are over about a tenth longer. A charged defect's values depend on where its electrons go, and have the Fermi level tied to the valence band's top unless they name the conduction band. Where a strain splits either edge, dipoles and slopes take its mean, while the series takes the highest valence state and the lowest conduction one. Under biaxial strain the crystal is a film on the named plane with a free face, and under uniaxial stress a bar along the named direction with free sides, both by linear elasticity. Slopes are for the printed orientation under each equivalent plane or direction. The series takes at each sign the one that lowers the energy most, as if the defect could turn. Each charge is oriented and turned by itself, so the difference of two charges' printed slopes needn't be a level's. The values hold only for the printed form and its copies under the host's symmetry. Any form on an unlike site or along an unlike bond (basal instead of along c, or the reverse) wasn't strained, though it can lie close in energy and have slopes of the other sign.", "notes": ["By the search it can also take the charge +4, at which it wasn't strained."], "host_crystal": {"space_group": "P6_3mc", "a_b_c_Å": {"HSE06": [3.105, 3.105, 4.968], "DD-r²SCAN": [3.094, 3.094, 4.951], "r²SCAN": [3.107, 3.107, 4.979]}, "volume_per_atom_Å3": {"HSE06": 10.37, "DD-r²SCAN": 10.26, "r²SCAN": 10.41}, "bulk_modulus_GPa": {"HSE06": 212, "DD-r²SCAN": 220, "r²SCAN": 210}, "elastic_constants_in_HSE06_GPa": {"C11": 406, "C12": 140, "C13": 110, "C33": 381, "C44": 123, "C66": 133}, "band_gap_eV": {"HSE06": 5.62, "DD-r²SCAN": 6.79, "r²SCAN": 4.91}, "gap_under_pressure_meV_per_GPa": {"HSE06": 43.7, "DD-r²SCAN": 43.8, "r²SCAN": 42.1, "G₀W₀": 47.5}, "dipole_to_add_per_unit_charge_for_the_conduction_band_in_HSE06_eV": [12.2, 12.2, 4.4, 0.0, 0.0, 0.0]}, "states": [{"charge": 1, "net_spin_μB": 1, "structure_in_HSE06": {"point_group_within_0.04_Å": "3m", "in_words": "One Ti has 3 N at 1.92 Å and 1 C at 1.97 Å, and lies on a site of Al, which in the perfect crystal has 4 neighbours at a mean 1.89 Å. One C has 1 Ti at 1.97 Å and 3 Al at 1.98 Å, and lies on a site of N, which in the perfect crystal has 4 neighbours at a mean 1.89 Å. The largest moments, in μB, are 0.48 on C and 0.23 on Ti.", "nearest_atoms_Å": ["Ti 0.00 0.00 -0.98", "C 0.00 0.00 0.99", "N 0.00 -1.82 -1.58", "N 1.57 0.91 -1.58", "N -1.57 0.91 -1.58", "Al 0.00 -1.92 1.49", "Al 1.66 0.96 1.49", "Al -1.66 0.96 1.49"]}, "Bader_charges_and_volumes_in_HSE06": "Ti +2.03 e and 8.2 Å³; C -2.15 e and 17.6 Å³; the perfect host's Al +2.48 e and 3.7 Å³; the perfect host's N -2.48 e and 17.0 Å³", "elastic_dipole_eV": {"HSE06": [7.7, 7.7, 7.4, 0.0, 0.0, 0.0], "DD-r²SCAN": [8.2, 8.2, 7.9, 0.0, 0.0, 0.0], "r²SCAN": [8.1, 8.1, 7.6, 0.0, 0.0, 0.0]}, "relaxation_volume_Å3": {"HSE06": 5.8, "DD-r²SCAN": 5.9, "r²SCAN": 6.1}, "relaxation_volume_with_the_Fermi_level_at_the_conduction_band_Å3": {"HSE06": 12.7, "DD-r²SCAN": 12.9, "r²SCAN": 12.8}, "slopes_of_the_formation_energy": {"meV_per_%_of_biaxial_strain": {"(0 0 1)": {"HSE06": -112, "DD-r²SCAN": -120, "r²SCAN": -120}}, "meV_per_%_of_strain_under_uniaxial_stress": {"[1 0 0], [1 1 0], [0 1 0]": {"HSE06": -40, "DD-r²SCAN": -43, "r²SCAN": -43}}}}, {"charge": 0, "net_spin_μB": 0, "structure_in_HSE06": {"point_group_within_0.1_Å": "3m", "in_words": "One Ti has 1 C at 1.89 Å and 3 N at 1.95 Å, and lies on a site of Al, which in the perfect crystal has 4 neighbours at a mean 1.89 Å. One C has 1 Ti at 1.89 Å and 3 Al at 1.94 Å, and lies on a site of N, which in the perfect crystal has 4 neighbours at a mean 1.89 Å.", "nearest_atoms_Å": ["Ti 0.00 0.00 -0.94", "C 0.00 0.00 0.95", "Al 0.00 -1.83 1.59", "Al 1.58 0.91 1.59", "Al -1.58 0.91 1.59", "N 0.00 -1.86 -1.51", "N 1.61 0.93 -1.51", "N -1.61 0.93 -1.51"]}, "Bader_charges_and_volumes_in_HSE06": "Ti +2.00 e and 8.1 Å³; C -2.57 e and 18.4 Å³", "elastic_dipole_eV": {"HSE06": [10.0, 10.0, 3.7, 0.0, 0.0, 0.0], "DD-r²SCAN": [10.6, 10.6, 3.9, 0.0, 0.0, 0.0], "r²SCAN": [10.1, 10.1, 3.8, 0.0, 0.0, 0.0]}, "relaxation_volume_Å3": {"HSE06": 5.8, "DD-r²SCAN": 5.9, "r²SCAN": 5.9}, "slopes_of_the_formation_energy": {"meV_per_%_of_biaxial_strain": {"(0 0 1)": {"HSE06": -178, "DD-r²SCAN": -190, "r²SCAN": -181}}, "meV_per_%_of_strain_under_uniaxial_stress": {"[1 0 0], [1 1 0], [0 1 0]": {"HSE06": -63, "DD-r²SCAN": -67, "r²SCAN": -65}}}}, {"charge": -1, "net_spin_μB": 1, "structure_in_HSE06": {"point_group_within_0.04_Å": "m", "in_words": "One Ti has 1 C at 1.93 Å and 3 N at 2.03 to 2.10 Å, and lies on a site of Al, which in the perfect crystal has 4 neighbours at a mean 1.89 Å. One C has 3 Al at 1.89 to 1.92 Å and 1 Ti at 1.93 Å, and lies on a site of N, which in the perfect crystal has 4 neighbours at a mean 1.89 Å. The largest moments, in μB, are 0.80 on Ti.", "nearest_atoms_Å": ["Ti 0.81 0.47 0.24", "C -0.81 -0.47 -0.23", "Al -0.75 -2.26 0.35", "Al -2.34 0.48 0.35", "Al -0.76 -0.44 -2.15", "N 2.50 -0.50 -0.31", "N 0.81 2.42 -0.31", "N 0.80 0.46 2.33"]}, "Bader_charges_and_volumes_in_HSE06": "Ti +1.74 e and 9.2 Å³; C -2.72 e and 18.7 Å³", "elastic_dipole_eV": {"HSE06": [16.2, 17.4, 3.1, -0.9, -1.6, -1.1], "DD-r²SCAN": [17.1, 18.4, 3.4, -1.0, -1.7, -1.1], "r²SCAN": [15.7, 17.0, 2.9, -0.9, -1.6, -1.1]}, "relaxation_volume_Å3": {"HSE06": 8.8, "DD-r²SCAN": 9.0, "r²SCAN": 8.6}, "relaxation_volume_with_the_Fermi_level_at_the_conduction_band_Å3": {"HSE06": 1.8, "DD-r²SCAN": 2.0, "r²SCAN": 1.9}, "slopes_of_the_formation_energy": {"meV_per_%_of_biaxial_strain": {"(0 0 1)": {"HSE06": -318, "DD-r²SCAN": -336, "r²SCAN": -311}}, "meV_per_%_of_strain_under_uniaxial_stress": {"[1 0 0], [1 1 0]": {"HSE06": -105, "DD-r²SCAN": -111, "r²SCAN": -103}, "[0 1 0]": {"HSE06": -129, "DD-r²SCAN": -136, "r²SCAN": -128}}}}], "levels": [{"transition": "(+1/0)", "above_the_valence_band_eV": {"HSE06": 0.67, "DD-r²SCAN": 1.2, "r²SCAN": 0.24}, "growth_of_its_distance_from_the_valence_band_meV_per_GPa": {"HSE06": 0, "DD-r²SCAN": 0, "r²SCAN": -1}, "growth_of_its_distance_from_the_conduction_band_meV_per_GPa": {"HSE06": 44, "DD-r²SCAN": 44, "r²SCAN": 43}}, {"transition": "(0/-1)", "notes": ["These charges' lowest forms are different centres, on unlike sites, along unlike axes or with their parts exchanged. So this level and its shifts hold only if the defect can move from one to the other."], "above_the_valence_band_eV": {"HSE06": 4.69, "DD-r²SCAN": 5.16, "r²SCAN": 4.31}, "growth_of_its_distance_from_the_valence_band_meV_per_GPa": {"HSE06": 19, "DD-r²SCAN": 19, "r²SCAN": 17}, "growth_of_its_distance_from_the_conduction_band_meV_per_GPa": {"HSE06": 25, "DD-r²SCAN": 24, "r²SCAN": 25}}], "agreement_of_the_methods": "Each of the defect's volumes and slopes has 3 methods. Of the 15 that aren't close to zero, they agree on every sign, and their range is a median 6% of the largest size. They agree on the order of the charges' volumes.", "series_in_HSE06": {"hydrostatic_pressure": {"volume_change_%": [-1.5, 0.0, 1.5], "pressure_GPa": [3.27, 0.0, -3.08], "band_gap_eV": [5.761, 5.623, 5.485], "charge_+1": {"change_in_formation_energy_meV": [116, 0, -112], "the_same_at_the_conduction_band_meV": [255, 0, -250], "mean_distance_from_Ti_to_its_3_nearest_N_Å": [1.908, 1.915, 1.922], "mean_distance_from_C_to_its_1_nearest_Ti_Å": [1.963, 1.973, 1.982]}, "charge_0": {"change_in_formation_energy_meV": [116, 0, -112], "mean_distance_from_Ti_to_its_1_nearest_C_Å": [1.882, 1.889, 1.895], "mean_distance_from_C_to_its_1_nearest_Ti_Å": [1.882, 1.889, 1.895]}, "charge_-1": {"change_in_formation_energy_meV": [174, 0, -172], "mean_distance_from_Ti_to_its_1_nearest_C_Å": [1.918, 1.926, 1.933], "mean_distance_from_C_to_its_3_nearest_Al_Å": [1.892, 1.901, 1.91]}, "(+1/0)_above_the_valence_band_eV": [0.668, 0.668, 0.668], "(0/-1)_between_different_centres_above_the_valence_band_eV": [4.749, 4.69, 4.63]}, "biaxial_strain_on_(0 0 1)": {"strain_%": [-2.0, -1.0, 0.0, 1.0, 2.0], "stress_GPa": [-10.51, -5.05, 0.0, 4.65, 8.92], "volume_change_per_unit_strain": 1.42, "band_gap_eV": [6.014, 5.84, 5.623, 5.405, 5.189], "rise_of_the_valence_top_beyond_its_mean_slope_meV": [28, -2, 0, -4, -15], "charge_+1": {"change_in_formation_energy_meV": [249, 109, 0, -115, -236], "the_same_at_the_conduction_band_meV": [641, 326, 0, -333, -670], "mean_distance_from_Ti_to_its_3_nearest_N_Å": [1.895, 1.905, 1.915, 1.925, 1.937], "mean_distance_from_C_to_its_1_nearest_Ti_Å": [1.968, 1.97, 1.973, 1.975, 1.977]}, "charge_0": {"change_in_formation_energy_meV": [360, 179, 0, -177, -351], "mean_distance_from_Ti_to_its_1_nearest_C_Å": [1.883, 1.886, 1.889, 1.892, 1.894], "mean_distance_from_C_to_its_1_nearest_Ti_Å": [1.883, 1.886, 1.889, 1.892, 1.894]}, "charge_-1": {"change_in_formation_energy_meV": [587, 315, 0, -318, -635], "mean_distance_from_Ti_to_its_1_nearest_C_Å": [1.907, 1.916, 1.926, 1.936, 1.946], "mean_distance_from_C_to_its_3_nearest_Al_Å": [1.887, 1.894, 1.901, 1.909, 1.917]}, "(+1/0)_above_the_valence_band_eV": [0.779, 0.739, 0.668, 0.606, 0.553], "(0/-1)_between_different_centres_above_the_valence_band_eV": [4.918, 4.826, 4.69, 4.55, 4.406]}, "uniaxial_stress_along_[1 0 0]_unless_another_is_named": {"strain_%": [-1.0, 0.0, 1.0], "stress_GPa": [-3.53, 0.0, 3.35], "volume_change_per_unit_strain": 0.51, "band_gap_eV": [5.698, 5.623, 5.544], "charge_+1": {"change_in_formation_energy_meV": [38, 0, -41], "the_same_at_the_conduction_band_meV": [114, 0, -120], "mean_distance_from_Ti_to_its_3_nearest_N_Å": [1.911, 1.915, 1.919], "mean_distance_from_C_to_its_1_nearest_Ti_Å": [1.971, 1.973, 1.974]}, "charge_0": {"change_in_formation_energy_meV": [62, 0, -64], "mean_distance_from_Ti_to_its_1_nearest_C_Å": [1.888, 1.889, 1.89], "mean_distance_from_C_to_its_1_nearest_Ti_Å": [1.888, 1.889, 1.89]}, "charge_-1": {"direction": ["[1 0 0]", null, "[0 1 0]"], "change_in_formation_energy_meV": [102, 0, -130], "mean_distance_from_Ti_to_its_1_nearest_C_Å": [1.921, 1.926, 1.928], "mean_distance_from_C_to_its_3_nearest_Al_Å": [1.899, 1.901, 1.906]}, "(+1/0)_above_the_valence_band_eV": [0.692, 0.668, 0.645], "(0/-1)_between_different_centres_above_the_valence_band_eV": [4.73, 4.69, 4.625]}}, "run_times": ["HSE06 relaxation and search for lower states of the perfect supercell, in the DFT code (300 atoms): 30 s on one H100.", "HSE06 relaxation and search for lower states, in the DFT code, 3 runs (300 atoms): 36 to 58 s each on one H100.", "HSE06 relaxations and searches for lower states under strain of the perfect supercell, in the DFT code, 4 runs (300 atoms): 50 to 97 s each on one H200.", "HSE06 relaxations and searches for lower states under strain, in the DFT code, 3 runs (300 atoms): 227 to 338 s each on one H100.", "DD-r²SCAN relaxation and search for lower states of the perfect supercell, in the DFT code (300 atoms): 43 s on one H200.", "DD-r²SCAN relaxation and search for lower states, in the DFT code, 3 runs (300 atoms): 47 to 86 s each on one H100.", "r²SCAN relaxation and search for lower states of the perfect supercell, in the DFT code (300 atoms): 66 s on 16 vCPUs (AMD EPYC).", "r²SCAN relaxation and search for lower states, in the DFT code, 3 runs (300 atoms): 168 to 382 s each on 16 vCPUs (AMD EPYC, Intel Xeon)."]}